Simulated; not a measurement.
{"film": "amorphous In–Sn oxide (In:Sn = 5:1)", "defect": "one H in an oxygen vacancy", "series": "Single H atoms in oxygen vacancies in amorphous In–Sn oxide (In:Sn = 5:1), from site to site", "method": "Plane-wave PAW DFT in our DFT code, at the one k-point (¼, ¼, ¼) and at the film's own fixed lattice. r²SCAN found the structures, with the middle of a smooth cutoff at 330 eV in the searches and then at 540 eV. HSE06, DD-PBE0 and HISS are single points at those structures, at 510 eV. DD-PBE0 has 1/ε∞ = 0.242 of exact exchange, by the film's calculated ε∞, and HISS is a double range-separated hybrid. An even number of electrons was relaxed without spin, and then tested for a lower magnetic state in r²SCAN, but in the hybrids only at saddles with a narrow gap. \"HSE06, relaxed\" is no single point, but has each structure converged again in HSE06. At each charge DFT relaxed starting structures about the site, and for a full shell that stayed there a learned potential proposed more. The lowest form at the site was taken, which needn't be the lowest in the cell. Where hops were searched, it then settled, step by step, into any lower minimum that it reaches with its electrons kept, either over less than 0.2 eV or, if that minimum is no hop away, by a way no higher than its lowest hop. Values are for the settled form unless they say otherwise. Only forms with the H on metal were searched, and a hydroxyl beside trapped electrons may lie lower, as one did by 1.1 eV in r²SCAN in a cell of amorphous SnO₂. Further electrons count as the defect's if a metal within 4.2 Å of the H has a good share of them, so their trap may be a new bond beside it. Some starts at −1 moved metals, an O or the H by 1 to 3 Å to make room for one, and how fast such a form arises is unknown. The learned potential followed up only the first round of those starts, and only where that gave a new or lower form. A hop moves an O or H by over 1.5 Å to another site, or changes what an H is bonded to. It keeps any trapped electrons at every minimum and saddle on its way, and in r²SCAN has a barrier back of at least 0.15 eV. Its barrier is r²SCAN's highest saddle over the start, with no zero-point energy or correction for images. Where it has several, those within 0.1 eV of that one were tested too, and some lower ones, as where its prefactor is large. Its rate adds the waiting time over any of them that lengthens the wait by a quarter or more in some method. An untested one may still be the slowest. A rate is along that one way, and counts no time in any minimum but the start. A hop's end may fall further. A single hop may be undone, so these aren't the activation energies of diffusion. Climbing-image nudged elastic bands (NEBs) ran towards the likeliest neighbouring minima. A saddle was sought at each hump, and any that converged was relaxed down both sides, until saddles, or NEBs with no hump, joined the two ends, or a few rounds had run. The lowest hops found are given, with each sort of end in turn. Rates are from harmonic transition-state theory with quantum modes and no thermal expansion, times Skodje and Truhlar's tunnelling factor for a parabolic barrier. A prefactor is one saddle's rate divided by exp(−barrier/kT), so it includes the zero-point energy, which the barrier leaves out. Every method's rate has r²SCAN's prefactor, in which any other mode within 15 cm⁻¹ of zero counts as 15. The modes are the whole cell's, at the lower cutoff. Structures and charges are r²SCAN's. A metal counts as bonded to O and to H within 2.65 and 2.45 Å for In and 2.6 and 2.35 Å for Sn. A bond to O is broken or made if it passes that by 0.15 Å on both sides. Coordinates are in Å from the O, the vacant site, the H or the middle of two H.", "film's_making": "The film is modelled by 6 cubic and periodic cells of 155 atoms, with no surface and no hydrogen of their own. They're fully oxidised (In at +3, Sn at +4), so no cation dopes them, and they have no carriers. A learned potential cooled each from a melt, at 30 K/ps from 1,900 to 700 K, at no pressure. Its cations began mixed at random, and cells so small can't show whether they would separate. 3 more of this film's cells were dropped for beginning to crystallise. r²SCAN relaxed the cells to zero pressure, though a cube keeps a shear stress, mostly of 1 to 2 GPa, and aged them: it put a vacancy (neutral, and +2) or a proton at each O, or a hydride beside each metal atom, relaxed, undid that and relaxed again, and kept forms that were over 0.04 eV lower with no O–O or metal–metal bond. A wider search can still find lower ones. A sputtered or ALD film isn't made so, and its structure may differ.", "known_errors": "A random sample of defects was repeated, across some tens of amorphous oxides of In or Sn with various other cations. At the same structures, 55 r²SCAN barriers differed in VASP by 0.04 eV (root mean square; 5% of their mean). Against the RPA at the same structures, 227 barriers differed by 14% of their mean in r²SCAN, 8% in HSE06, 7% in DD-PBE0 and 18% in HISS (root mean squares). On average r²SCAN's were 7% lower, and HISS's 7% higher. The following tests are of the same methods in amorphous In–Ga–Zn oxides, and not in this film. At 34 sites r²SCAN's search was repeated with twice the effort and another seed. Of their 50 lowest barriers, 37 stayed within 0.05 eV. The rest moved by a median of 24%, and three several-fold, mostly as the defect began in another form. At the full cutoff and with opposite finite differences, 12 hops' r²SCAN prefactors moved by 0.08 of a decade (root mean square; 20%), but the harmonic approximation itself wasn't tested. Converged again in cells eight times as large, in r²SCAN at the lower cutoff, 61 barriers moved by 0.10 eV (root mean square; 12% of their mean), and most where the defect rearranges the film widely. Nine more had saddles whose filled level lay over r²SCAN's conduction edge or within 0.3 eV of it, and at least four of those ionised. Even with their electrons kept at the defect, the nine fell by 25% on average (17% in HSE06 at those structures), and two by over 75%.", "lab_check": "Nothing that this method gives for defects in this film has been checked against measurements. Against six measured amorphous oxides with Sn or Mg, HSE06's gaps were on average 31% too narrow, and HISS's and DD-PBE0's 12 and 15% off (root mean squares). What follows is of the same method in oxides of In, Ga and Zn alone. We found no measured barrier or rate that is known to be this defect's, so these values are unchecked. Models of films' anneals and transistors' drift that were built on like calculations have missed their tests against measurements.", "cell": {"atoms": "In50 Sn10 O95", "side_Å": 12.67, "film's_density_g/cm³": 6.92}, "site": "cell 4, site 73 (In4), an O that was chosen at random, apart from its cell's others", "charges": [{"charge": "+1", "start": {"vacant_O_site_in_the_perfect_film": {"its_metals_(and_how_many_O_each_has)": "In at 2.14 Å (5 O), In at 2.19 Å (6 O), In at 2.21 Å (6 O), In at 2.29 Å (7 O)", "Bader_charge_e": -1.28, "electron's_potential_energy_over_the_mean_at_O_eV": 0.26}, "hydrogen_is": "H on metal", "hydrogen": [{"nearest_O_Å": 2.688, "its_metals": "In at 1.90 Å (4 O), In at 2.04 Å (5 O)", "Bader_charge_e": -0.48}]}, "search": "50 relaxations at neighbouring places, 15 NEBs and 14 saddles", "ionising": "It can give electrons to the conduction band, as it becomes a hydroxyl. In r²SCAN the lowest such way found has its top 1.32 eV over the start. That is only an upper bound, and has no rate, since the band lies well over its true edge at this k-point. That way is lower than any hop that was found at this charge, so in r²SCAN it would probably ionise first.", "hops": [{"hop": "H moves among the metals", "saddles_on_the_way": 1, "H_moves_Å": [4.03], "film's_change": {"furthest_move": "O by 0.56 Å", "move_over_0.5_Å": "1 O and 1 In", "bonds_broken": "2 In–O"}, "saddle": {"its_unstable_mode_moves_most": "H", "hydrogen": [{"nearest_O_Å": 2.221, "its_metals": "In at 1.71 Å (4 O), In at 2.13 Å (5 O)", "Bader_charge_e": -0.36}], "atoms_within_3.5_Å_of_the_moving_H_xyz": "H 0.00 0.00 0.00; In -0.87 -1.13 -0.94; In 1.48 1.51 0.24; O 0.45 0.98 1.94; O 0.25 2.15 -1.33; O -2.30 -1.05 0.70; In -1.48 0.35 2.14; O 2.63 0.05 -0.67; O 0.47 -0.91 -2.63; O -2.49 1.72 0.24; O 0.00 -3.06 -0.78", "imaginary_wavenumber_cm⁻¹": 169}, "end": {"hydrogen_is": "H on metal", "hydrogen": [{"nearest_O_Å": 2.379, "its_metals": "In at 1.87 Å (6 O), In at 1.88 Å (4 O)", "Bader_charge_e": -0.44}]}, "end_over_the_start_eV": {"r²SCAN": 1.2, "HSE06": 1.24, "DD-PBE0": 1.24, "HISS": 1.35, "HSE06, relaxed": 1.23}, "barrier_eV": {"r²SCAN": 1.83, "HSE06": 1.86, "DD-PBE0": 1.87, "HISS": 1.97, "HSE06, relaxed": 1.84}, "barrier's_range_across_methods": {"eV": 0.14, "percent_of_their_mean": 8}, "zero-point_change_eV": 0.0, "rates": {"100 °C": {"prefactor_THz": 13.0, "log10_of_the_rate_per_second": {"r²SCAN": -11.5, "HSE06": -12.0, "DD-PBE0": -12.1, "HISS": -13.4, "HSE06, relaxed": -11.7}, "range_in_decades": 1.9, "H's_rate_over_D's": 1.1}, "250 °C": {"prefactor_THz": 15.0, "log10_of_the_rate_per_second": {"r²SCAN": -4.4, "HSE06": -4.7, "DD-PBE0": -4.8, "HISS": -5.8, "HSE06, relaxed": -4.5}, "range_in_decades": 1.4, "H's_rate_over_D's": 1.1}, "400 °C": {"prefactor_THz": 17.0, "log10_of_the_rate_per_second": {"r²SCAN": -0.4, "HSE06": -0.7, "DD-PBE0": -0.7, "HISS": -1.5, "HSE06, relaxed": -0.5}, "range_in_decades": 1.1, "H's_rate_over_D's": 1.1}}}]}], "note_on_the_runs": "A run of rough relaxations has up to four, with the time of all and the steps of the longest.", "run_times": ["rough r²SCAN relaxations of a search, in our DFT code, 17 runs (155 atoms): 468 to 1,116 s each on 4 vCPUs (AMD EPYC, AMD EPYC 9755, Intel Xeon).", "rough r²SCAN bands, with their saddles and descents, in our DFT code, 15 runs (155 atoms): 241 to 5,481 s each on 4 vCPUs (AMD EPYC, AMD EPYC 9755, Intel Xeon).", "r²SCAN saddle search and single point, in our DFT code, 2 runs (155 atoms): 213 to 229 s each on 8 vCPUs (AMD EPYC).", "single points in HSE06, DD-PBE0, HISS, with the search for lower states, in our DFT code, 2 runs (155 atoms): 37 to 48 s each on one H100.", "HSE06 saddle search and single point, in our DFT code (155 atoms): 32 s on one H100.", "r²SCAN relaxation and single point, in our DFT code (155 atoms): 175 s on 8 vCPUs (AMD EPYC).", "HSE06 relaxation and single point, in our DFT code (155 atoms): 22 s on one H100.", "the whole cell's rough r²SCAN force constants, by finite differences, in our DFT code, 2 runs (155 atoms): 135 to 166 s each on one H100."]}